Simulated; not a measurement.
{"subject": "Segregation of Mo to the Σ3 (112)[1-10] symmetric tilt boundary of Cu (fcc)", "series": ["Guests at the Σ3 (112)[1-10] symmetric tilt boundary of Cu (fcc), in which the guest changes", "Mo at the grain boundaries of Cu (fcc), in which the boundary changes", "Mo at the Σ3 (112)[1-10] symmetric tilt boundary of fcc metals, in which the host changes"], "method": "Plane-wave PAW r²SCAN, at a cutoff of 450 eV, with no spin–orbit coupling, zero-point energy or entropy. The periodic cell has 232 sites and one guest for every 0.63 nm² of the boundary, 8.0 Å from its images. Its size is fixed, and its second boundary, whose atoms are held, is 21.3 Å away. The learned potential PET-MAD proposed forms at the boundary from 25 starts. r²SCAN relaxed 7 of those forms, mostly the likeliest to be lowest. The perfect crystal, in a cell of 108 sites, was searched likewise. The starts had the guest both on sites and in holes, and an atom that it replaces goes to the perfect crystal. A guest beside a vacancy wasn't tried, and a large one may lie lower there. Relaxations ran to 0.015 eV/Å, looser than the program's default, on 6 k-points with a Gaussian smearing of 0.25 eV. Each energy is a single point on 21 k-points, at a smearing of 0.15 eV, with a search for lower electronic states, extrapolated to no smearing. In those the program solves a few k-points and interpolates to the rest, which isn't its default, and the search's trials take a coarser mesh. The other cells' meshes are about as dense. The other methods are such single points on r²SCAN's lowest structures, scaled to their own volume of Cu: PBEsol (360 eV, lengths × 0.9964) and RPBE (360 eV, lengths × 1.0269). Neighbours are an element's atoms up to 1.25 times as far as its nearest. A segregation energy is a form's energy less that of the guest's lowest form in the perfect crystal, so a negative one means that the boundary binds it. Whether the guest would dissolve or precipitate isn't tested.", "known_errors": "In our tests on 14 cases in metals, twice the area moved the lowest segregation energy by 0.04 eV on average (6% of the mean size, and at most 0.20 eV), and the change in the work of separation by 0.05 eV on average (5% of the mean size, and at most 0.39 eV). Harder searches on other potentials found a form over 0.05 eV lower, in the bulk or at the boundary, in none of 40 random cases, and on the faces in 1 of 40.", "lab_check": "This sort missed its lab check, of segregation energies in metals. Differences between guests' enthalpies in one metal were off by 0.43 eV, or 139% of their measured size. The median of three of our higher-energy boundaries stood for a polycrystal. Ours is the lowest site's energy at 0 K, while a measurement is made hot, and averages over many sites.", "clean_boundary": {"method": "r²SCAN", "crystal": "fcc", "sigma": 3, "disorientation_deg": 60.0, "energy_J_m2": 0.657, "excess_volume_A": 0.1, "work_of_separation_J_m2": 2.94, "roomiest_hole_radius_A": 1.91, "roomiest_hole_radius_in_the_bulk_A": 1.79, "repeat_in_coincidence_cells": 1, "found_by": "A search of 1,000 trials on interatomic potentials, ranked by the learned PET-MAD, varied the grains' slide, the boundary's number of atoms and its repeat, at the crystal's composition. r²SCAN relaxed the lowest candidates, and this is the lowest of those that ended soundly, or the simplest that ties with it."}, "in_the_perfect_crystal": [{"form": "in place of Cu", "r²SCAN": {"site_without_the_guest": {"neighbours": "12 Cu at a mean 2.53 Å", "Voronoi_volume_A3": 11.4}, "guest_to_neighbours_A": {"Cu": [2.57, 2.57, 2.57, 2.57, 2.57, 2.57, 2.57, 2.57, 2.57, 2.57, 2.57, 2.57]}, "guest_Voronoi_volume_A3": 12.0, "largest_move_of_the_host_A": 0.05, "guest_Bader_charge_e": 0.55, "guest_Hirshfeld_moment_muB": 0.0}, "PBEsol": {"guest_Hirshfeld_moment_muB": 0.0}, "RPBE": {"guest_Hirshfeld_moment_muB": 0.0}}], "at_the_boundary": [{"form": "in place of Cu, 1.6 Å from the plane (the roomiest site)", "such_places_per_nm2": 6.39, "r²SCAN": {"site_without_the_guest": {"neighbours": "13 Cu at a mean 2.60 Å", "Voronoi_volume_A3": 12.1}, "guest_to_neighbours_A": {"Cu": [2.55, 2.56, 2.56, 2.56, 2.62, 2.62, 2.64, 2.64, 2.67, 2.67, 2.67, 2.75, 2.75]}, "guest_Voronoi_volume_A3": 12.5, "largest_move_of_the_host_A": 0.14, "guest_Bader_charge_e": 0.57, "guest_Hirshfeld_moment_muB": 0.83, "segregation_energy_eV": -0.22}, "PBEsol": {"guest_Hirshfeld_moment_muB": 0.0}, "RPBE": {"guest_Hirshfeld_moment_muB": 0.0}}, {"form": "in place of Cu, 0.9 Å from the plane", "such_places_per_nm2": 6.39, "r²SCAN": {"site_without_the_guest": {"neighbours": "12 Cu at a mean 2.58 Å", "Voronoi_volume_A3": 12.0}, "guest_to_neighbours_A": {"Cu": [2.52, 2.55, 2.55, 2.57, 2.57, 2.6, 2.6, 2.65, 2.78, 2.79, 2.87, 2.87, 2.96]}, "guest_Voronoi_volume_A3": 13.1, "largest_move_of_the_host_A": 0.3, "guest_Bader_charge_e": 0.62, "guest_Hirshfeld_moment_muB": 1.14, "segregation_energy_eV": -0.21}}, {"form": "in place of Cu, 3.2 Å from the plane", "such_places_per_nm2": 6.39, "r²SCAN": {"site_without_the_guest": {"neighbours": "13 Cu at a mean 2.61 Å", "Voronoi_volume_A3": 12.0}, "guest_to_neighbours_A": {"Cu": [2.52, 2.52, 2.54, 2.56, 2.56, 2.6, 2.6, 2.7, 2.7, 2.74, 2.74, 2.8, 2.86]}, "guest_Voronoi_volume_A3": 12.7, "largest_move_of_the_host_A": 0.1, "guest_Bader_charge_e": 0.59, "guest_Hirshfeld_moment_muB": 0.68, "segregation_energy_eV": -0.21}}, {"form": "in place of Cu, 2.5 Å from the plane", "such_places_per_nm2": 6.39, "r²SCAN": {"site_without_the_guest": {"neighbours": "11 Cu at a mean 2.51 Å", "Voronoi_volume_A3": 11.7}, "guest_to_neighbours_A": {"Cu": [2.47, 2.52, 2.54, 2.58, 2.58, 2.59, 2.59, 2.59, 2.59, 2.61, 2.61]}, "guest_Voronoi_volume_A3": 12.5, "largest_move_of_the_host_A": 0.16, "guest_Bader_charge_e": 0.58, "guest_Hirshfeld_moment_muB": 0.0, "segregation_energy_eV": 0.01}}, {"form": "in place of Cu, 3.2 Å from the plane", "such_places_per_nm2": 6.39, "r²SCAN": {"site_without_the_guest": {"neighbours": "12 Cu at a mean 2.52 Å", "Voronoi_volume_A3": 11.3}, "guest_to_neighbours_A": {"Cu": [2.53, 2.53, 2.55, 2.55, 2.56, 2.56, 2.56, 2.56, 2.58, 2.58, 2.58, 2.68]}, "guest_Voronoi_volume_A3": 12.0, "largest_move_of_the_host_A": 0.17, "guest_Bader_charge_e": 0.55, "guest_Hirshfeld_moment_muB": 0.0, "segregation_energy_eV": 0.02}}, {"form": "in place of Cu, on the plane", "such_places_per_nm2": 6.39, "r²SCAN": {"site_without_the_guest": {"neighbours": "11 Cu at a mean 2.51 Å", "Voronoi_volume_A3": 11.7}, "guest_to_neighbours_A": {"Cu": [2.48, 2.54, 2.56, 2.56, 2.57, 2.57, 2.57, 2.59, 2.59, 2.61, 2.61]}, "guest_Voronoi_volume_A3": 12.5, "largest_move_of_the_host_A": 0.15, "guest_Bader_charge_e": 0.59, "guest_Hirshfeld_moment_muB": 0.35, "segregation_energy_eV": 0.03}}, {"form": "in place of Cu, 0.9 Å from the plane (the tightest site)", "such_places_per_nm2": 6.39, "r²SCAN": {"site_without_the_guest": {"neighbours": "12 Cu at a mean 2.51 Å", "Voronoi_volume_A3": 11.0}, "guest_to_neighbours_A": {"Cu": [2.51, 2.51, 2.53, 2.53, 2.54, 2.54, 2.55, 2.56, 2.56, 2.56, 2.57, 2.71]}, "guest_Voronoi_volume_A3": 11.8, "largest_move_of_the_host_A": 0.35, "guest_Bader_charge_e": 0.55, "guest_Hirshfeld_moment_muB": 0.28, "segregation_energy_eV": 0.3}}], "lowest_form": {"segregation_energy_eV": {"r²SCAN": -0.22, "PBEsol": -0.22, "RPBE": -0.15}, "agreement": "The methods agree on the sign. In r²SCAN, PBEsol and RPBE the boundary binds the guest. They span 0.07 eV, or 32% of the largest."}, "cohesion": {"method": "The cell is parted at the weakest cut that was found for the clean boundary (others may be as weak) by 13 Å of vacuum, with a dipole correction, and relaxed. The change in the work of separation is the guest's energy on the faces less that in its lowest form at the boundary (Rice and Wang's measure), so a positive one strengthens it and a negative one embrittles it. This is ideal brittle parting, with no plasticity, and it matters only as far as the guest gathers there. r²SCAN relaxed 4 of the potential's forms on the faces.", "lab_check": "This sort passed its lab check, of the sign of a guest's effect on cohesion in metals. Most of those measurements are loose, and the size of the change is unchecked.", "with_the_guest_in_its_lowest_form_on_or_just_under_either_face": {"form": "in place of Cu, 1.9 Å beneath the outermost plane of a face", "r²SCAN": {"site_without_the_guest": {"neighbours": "12 Cu at a mean 2.52 Å", "Voronoi_volume_A3": 11.2}, "guest_to_neighbours_A": {"Cu": [2.48, 2.48, 2.55, 2.56, 2.56, 2.58, 2.58, 2.58, 2.6, 2.6, 2.62, 2.62]}, "guest_Voronoi_volume_A3": 11.9, "largest_move_of_the_host_A": 0.18, "guest_Bader_charge_e": 0.58, "guest_Hirshfeld_moment_muB": 0.75, "change_in_work_function_eV": -0.12, "segregation_energy_eV": -0.09}, "PBEsol": {"guest_Hirshfeld_moment_muB": 0.0}, "RPBE": {"guest_Hirshfeld_moment_muB": 0.09}, "change_in_work_of_separation_eV_per_guest": {"r²SCAN": 0.14, "PBEsol": 0.15, "RPBE": 0.09}, "at_this_coverage": {"r²SCAN": {"J_m2": 0.04, "percent_of_the_clean_work": 1.2}}, "agreement": "The methods agree on the sign. In r²SCAN, PBEsol and RPBE it raises the work of separation of the boundary. They span 0.06 eV, or 40% of the largest."}, "with_the_guest_left_where_that_cut_finds_it": {"form": "in place of Cu, 0.4 Å beneath the outermost plane of a face, though open to the vacuum", "r²SCAN": {"site_without_the_guest": {"neighbours": "9 Cu at a mean 2.51 Å"}, "guest_to_neighbours_A": {"Cu": [2.56, 2.56, 2.58, 2.58, 2.58, 2.58, 2.66, 2.66, 2.66]}, "largest_move_of_the_host_A": 0.11, "guest_Bader_charge_e": 0.51, "guest_Hirshfeld_moment_muB": 2.36, "change_in_work_function_eV": -0.01, "segregation_energy_eV": 0.25}, "PBEsol": {"guest_Hirshfeld_moment_muB": 1.36}, "RPBE": {"guest_Hirshfeld_moment_muB": 2.24}, "change_in_work_of_separation_eV_per_guest": {"r²SCAN": 0.47, "PBEsol": 0.77, "RPBE": 0.66}, "at_this_coverage": {"r²SCAN": {"J_m2": 0.12, "percent_of_the_clean_work": 4.1}}, "agreement": "The methods agree on the sign. In r²SCAN, PBEsol and RPBE it raises the work of this parting, which isn't the easiest. They span 0.30 eV, or 39% of the largest."}}, "structure": {"about": "The lowest form at the boundary, relaxed in r²SCAN, in Å, from the guest outwards. The boundary is normal to z.", "cell": [[5.057, 6.193, 0.0], [-5.057, 6.193, 0.0], [0.0, 0.0, 42.538]], "atoms": "Mo 0.00 0.00 0.00; Cu 1.30 -2.15 0.45; Cu -1.30 -2.15 0.45; Cu 2.56 0.05 -0.01; Cu -2.56 0.05 -0.01; Cu 1.29 1.78 1.42; Cu -1.29 1.79 1.42; Cu 1.28 2.09 -0.99; Cu -1.29 2.09 -0.98; Cu 0.00 -2.07 -1.69; Cu 1.26 0.02 -2.35; Cu -1.27 0.02 -2.35; Cu 1.27 -0.47 2.39; Cu -1.28 -0.47 2.39; Cu 0.00 -2.57 2.50; Cu 2.52 -2.03 -1.69; Cu -2.52 -2.02 -1.69; Cu 0.00 2.08 -3.14; Cu 0.00 1.33 3.57; Cu 1.26 4.11 0.45; Cu -1.26 4.11 0.45; Cu 2.52 -2.57 2.52; Cu 0.00 3.61 2.50; Cu -2.53 -2.57 2.52; Cu 1.25 -4.14 -0.99; Cu -1.26 -4.14 -0.99; Cu 3.79 0.01 -2.33; Cu -3.80 0.01 -2.33; Cu 0.00 4.15 -1.68; Cu 3.79 -0.49 2.43; Cu -3.80 -0.49 2.43; Cu 2.54 2.08 -3.15; Cu -2.54 2.08 -3.15; Cu -1.26 -2.05 -3.86; Cu 1.26 -2.05 -3.86; Cu 0.00 0.00 -4.56; Cu 2.53 1.33 3.59; Cu -2.54 1.33 3.59; Cu 1.26 -4.46 1.43; Cu -0.01 -0.84 4.77; Cu -1.26 -4.46 1.43; Cu 0.00 -4.13 -3.16; Cu -2.53 0.01 -4.56; Cu 2.53 0.01 -4.56; Cu 2.52 -0.84 4.78; Cu -2.53 -0.84 4.78; Cu 1.26 -2.93 4.54; Cu -1.27 -2.93 4.54; Cu 1.26 3.26 4.53; Cu -1.27 3.26 4.53; Cu 1.27 4.14 -3.85; Cu -1.27 4.14 -3.85; Cu 1.26 2.06 -5.32; Cu -1.26 2.06 -5.32; Cu 1.26 1.11 5.76; Cu -1.27 1.11 5.76; Cu 0.00 -4.86 3.59; Cu 0.00 -6.16 -0.02; Cu 0.00 -2.07 -6.04; Cu -1.26 -4.13 -5.33; Cu 1.26 -4.13 -5.33; Cu -2.53 -2.06 -6.04; Cu 2.53 -2.06 -6.04; Cu -1.26 0.00 -6.76; Cu 1.27 0.00 -6.76; Cu 3.79 1.11 5.78; Cu -3.80 1.11 5.78; Cu -0.01 5.35 4.79; Cu 0.00 -3.04 6.61; Cu 1.26 -0.97 7.11; Cu -1.27 -0.97 7.11; Cu 0.00 4.12 -6.04; Cu 0.00 3.16 6.60; Cu 0.00 6.19 -4.56; Cu 2.53 -3.04 6.61; Cu -2.53 -3.04 6.61; Cu -3.79 0.00 -6.76; Cu 3.80 0.00 -6.76; Cu 0.00 2.05 -7.52; Cu 0.00 1.06 7.96; Cu 3.79 -0.97 7.11; Cu -3.79 -0.97 7.11; Cu -2.52 2.06 -7.51; Cu 2.53 2.06 -7.51; Cu 2.52 1.06 7.96; Cu -2.53 1.06 7.96; Cu -1.26 -2.07 -8.22; Cu 1.27 -2.08 -8.22; Cu 0.00 -4.14 -7.52; Cu 0.01 -0.01 -8.95; Cu -1.26 4.12 -8.22; Cu 1.27 4.12 -8.22; Cu -2.52 -0.01 -8.95; Cu 2.53 -0.01 -8.95; Cu 1.26 -3.06 8.73; Cu -1.27 -3.06 8.73; Cu 1.26 3.13 8.72; Cu -1.26 3.13 8.72; Cu 0.00 -1.00 9.36; Cu 0.00 -5.13 7.96; Cu -2.53 -1.00 9.36; Cu 2.53 -1.00 9.36; Cu -1.26 2.05 -9.71; Cu 1.27 2.05 -9.71; Cu 1.26 1.06 10.15; Cu -1.26 1.06 10.15; Cu 0.01 -2.09 -10.40; Cu -1.26 -4.15 -9.71; Cu 1.27 -4.15 -9.71; Cu 0.00 5.19 9.36; Cu 3.79 1.06 10.15; Cu -3.79 1.06 10.15; Cu 0.01 6.18 -8.96; Cu -2.52 -2.09 -10.40; Cu 2.53 -2.09 -10.40; Cu 0.01 4.11 -10.40; Cu -1.26 -0.02 -11.14; Cu 1.27 -0.02 -11.14; Cu 0.00 -3.07 10.89; Cu 0.00 3.12 10.89; Cu -2.53 -3.07 10.88; Cu 2.53 -3.07 10.88; Cu -1.26 -1.01 11.58; Cu 1.27 -1.01 11.58; Cu -3.78 -0.02 -11.14; Cu 3.80 -0.02 -11.14; Cu 0.01 2.03 -11.92; Cu -3.79 -1.01 11.58; Cu 3.79 -1.01 11.58; Cu -2.52 2.03 -11.92; Cu 2.54 2.03 -11.92; Cu 0.00 1.05 12.33; Cu 0.01 -4.16 -11.92; Cu -2.53 1.05 12.33; Cu 2.53 1.06 12.33; Cu -1.26 -2.10 -12.56; Cu 1.27 -2.10 -12.56; Cu -1.25 4.09 -12.56; Cu 1.27 4.09 -12.56; Cu 0.01 -0.03 -13.32; Cu 0.00 -5.14 12.33; Cu -1.26 -3.07 13.06; Cu 1.27 -3.07 13.06; Cu -1.26 3.12 13.06; Cu 1.27 3.12 13.06; Cu -2.52 -0.03 -13.33; Cu 2.54 -0.03 -13.32; Cu 0.00 -1.01 13.77; Cu -2.52 -1.01 13.77; Cu 2.53 -1.01 13.77; Cu -1.25 2.00 -14.17; Cu 1.27 2.00 -14.17; Cu -1.26 1.05 14.53; Cu 1.27 1.05 14.53; Cu 0.01 6.16 -13.32; Cu 0.00 5.18 13.77; Cu -1.25 -4.19 -14.17; Cu 1.27 -4.19 -14.17; Cu 0.01 -2.13 -14.69; Cu -3.79 1.05 14.53; Cu 3.80 1.05 14.53; Cu -2.52 -2.13 -14.69; Cu 2.54 -2.13 -14.69; Cu 0.01 4.06 -14.69; Cu 0.01 -3.08 15.24; Cu 0.01 3.11 15.25; Cu -1.25 -0.08 -15.51; Cu 1.28 -0.08 -15.51; Cu -2.52 -3.08 15.25; Cu 2.53 -3.08 15.25; Cu -3.78 -0.08 -15.51; Cu 3.81 -0.08 -15.51; Cu -1.26 -1.01 15.96; Cu 1.27 -1.01 15.96; Cu -3.79 -1.01 15.96; Cu 3.80 -1.01 15.96; Cu 0.01 1.88 -16.49; Cu 0.01 1.05 16.73; Cu -2.52 1.88 -16.48; Cu 2.54 1.88 -16.48; Cu -2.52 1.05 16.73; Cu -1.25 -2.23 -16.76; Cu 2.53 1.05 16.73; Cu 1.28 -2.23 -16.76; Cu 0.01 -4.32 -16.49; Cu -1.25 3.96 -16.76; Cu 1.28 3.96 -16.76; Cu 0.01 -5.14 16.73; Cu 0.01 -0.29 -17.70; Cu -1.26 -3.09 17.42; Cu 1.27 -3.09 17.42; Cu -1.26 3.11 17.42; Cu 1.27 3.11 17.42; Cu -2.52 -0.29 -17.69; Cu 2.54 -0.29 -17.69; Cu 0.01 -1.01 18.13; Cu -2.52 -1.01 18.13; Cu 2.54 -1.01 18.13; Cu 0.01 5.90 -17.70; Cu 0.01 5.18 18.13; Cu -1.25 1.53 -18.85; Cu 1.27 1.53 -18.85; Cu 0.01 -2.56 -18.80; Cu -1.26 1.05 18.96; Cu 1.27 1.05 18.96; Cu -2.52 -2.56 -18.80; Cu 2.54 -2.56 -18.80; Cu 0.01 3.63 -18.80; Cu -3.78 1.53 -18.85; Cu 3.80 1.53 -18.85; Cu -3.78 1.05 18.96; Cu 3.80 1.05 18.96; Cu 0.01 -3.09 19.59; Cu 0.01 3.10 19.59; Cu -1.25 -0.70 -19.86; Cu 1.27 -0.70 -19.86; Cu -2.52 -3.09 19.59; Cu -2.52 3.10 19.59; Cu -3.78 -0.70 -19.86; Cu 3.80 -0.70 -19.86; Cu -1.25 -1.02 20.29; Cu 1.28 -1.02 20.29; Cu -3.78 -1.02 20.29; Cu 3.80 -1.02 20.29; Cu -1.25 -3.06 -20.83; Cu 1.27 -3.06 -20.83; Cu -1.25 3.14 -20.83; Cu 1.27 3.14 -20.83; Cu 0.01 1.01 21.26; Cu -2.52 1.01 21.26; Cu 2.54 1.01 21.26; Cu 0.01 -5.19 21.26"}, "run_times": ["relaxations with the learned potential PET-MAD, which propose the guest's sites, 3 runs (108 to 232 atoms): 74 to 385 s each on 16 vCPUs (AMD EPYC, Intel Xeon).", "r²SCAN relaxation, 4 runs (108 to 109 atoms): 95 to 525 s each on 8 vCPUs (AMD EPYC).", "r²SCAN single point, with a search for lower electronic states, in the DFT code (108 atoms): 354 s on 16 vCPUs (AMD EPYC).", "r²SCAN single point, with a search for lower electronic states, in the DFT code, 13 runs (108 to 232 atoms): 66 to 247 s each on one H100.", "PBEsol stresses of the perfect crystal, for its lattice, in the DFT code (1 atoms): 4 s on 16 vCPUs (AMD EPYC).", "PBEsol single point, with a search for lower electronic states, in the DFT code, 2 runs (108 atoms): 319 to 643 s each on 8 vCPUs (AMD EPYC).", "RPBE stresses of the perfect crystal, for its lattice, in the DFT code (1 atoms): 5 s on 16 vCPUs (AMD EPYC).", "RPBE single point, with a search for lower electronic states, in the DFT code, 2 runs (108 atoms): 466 to 953 s each on 8 vCPUs (AMD EPYC).", "r²SCAN relaxation, 2 runs (232 atoms): 412 to 535 s each on 16 vCPUs (AMD EPYC, Intel Xeon 6975P-C).", "r²SCAN relaxation, 8 runs (232 atoms): 771 to 1,387 s each on 32 vCPUs (AMD EPYC, Intel Xeon).", "r²SCAN single point, with a search for lower electronic states, in the DFT code, 2 runs (232 atoms): 106 to 165 s each on one H200.", "r²SCAN single point, with a search for lower electronic states, in the DFT code (232 atoms): 2,547 s on 32 vCPUs (AMD EPYC).", "PBEsol single point, with a search for lower electronic states, in the DFT code, 4 runs (232 atoms): 50 to 77 s each on one H100.", "PBEsol single point, with a search for lower electronic states, in the DFT code (232 atoms): 39 s on one H200.", "RPBE single point, with a search for lower electronic states, in the DFT code, 3 runs (232 atoms): 65 to 126 s each on one H100.", "RPBE single point, with a search for lower electronic states, in the DFT code, 2 runs (232 atoms): 42 to 58 s each on one H200.", "r²SCAN relaxation (232 atoms): 22 s on one H200.", "r²SCAN relaxation, 7 runs (232 atoms): 26 to 98 s each on one H100."]}